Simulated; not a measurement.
{"formula": "FrIF6", "space_group": "R-3", "property": "Bader charges", "method": {"name": "r²SCAN, with Bader's analysis of the density", "program": "our DFT code", "known_error": "In our tests on over 100 crystals, our DFT code's and VASP's mean charges of an element differed by 0.01 e in the median, and by about 0.3 e at most, in perchlorates, where our DFT code's match a calculation with all the electrons."}, "notes": ["A Bader charge is not an oxidation state: in a salt it's usually smaller, and in an alloy it also counts how the atoms share the space.", "Our own script averages the atoms' charges, and gives any maximum of the density on a bond between two like atoms of a non-metal or metalloid to those atoms.", "The values leave out spin–orbit coupling.", "The remaining notes are on the crystal's structure and ground state.", "Nearly all the compounds of Fr from which the hull is built are copies of like elements' compounds, so a missing competing phase is likelier than usual.", "The gap of a halide in r²SCAN is typically 25 to 35% too narrow, by our tests.", "With spin–orbit coupling a gap in r²SCAN is usually too narrow, so it needn't be nearer the real one than the gap without."], "values": {"mean_charges_e": {"Fr": 0.98, "I": 3.1, "F": -0.68}, "mean_basin_volumes_Å3": {"Fr": 40.8, "I": 11.9, "F": 17.6}}, "structure": {"cell": {"a": 8.112, "c": 8.378}, "sites": [["Fr", "3a", 0, 0, 0], ["I", "3b", 0, 0, 0.5], ["F", "18f", 0.0487, 0.2182, 0.6413]], "relaxed_in": "r²SCAN", "starting_structure": "a guess, made by putting other elements into another crystal's structure, with its cell estimated from like compounds, by learned potentials and a fit to DFT's volumes"}, "ground_state": {"method": "r²SCAN", "program": "our DFT code", "energy_above_hull_meV_per_atom": 11, "magnetic_order": "none"}, "run_times": {"this_property": ["Our DFT code, r²SCAN single point with Bader charges (8 atoms, 250 k-points): 23 s on 4 vCPUs (Intel Xeon)."]}}